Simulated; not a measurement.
{"material": "P6₄22 TaSi₂(10-10) on Ibam Ba₂ZnAs₂(010)", "family": "metals on semiconductors and insulators", "design": {"substrate": "Ba2ZnAs2", "film": "TaSi2", "fit": 1}, "method": "One abrupt interface between two stoichiometric slabs in vacuum, at 0 K, with the film strained to the substrate. Indices are on the axes of each space group's standard setting. Each crystal was relaxed beforehand in r²SCAN+rVV10 in VASP. The learned potential PET-MAD ranked its faces and endings, and with D3 chose the arrangement, and but for magnetic metals and some other magnets set the film's thinning and inner displacements and each slab's far face, which DFT holds as they are. r²SCAN+rVV10 in our DFT code (PAW, 480 eV, dipole correction) relaxed up to 6 Å on each side of the interface, and the same atoms of each slab alone, for up to three pairs of endings. The values are those of the pair with the highest work of separation less the cost of its two cuts, which is the potential's less what the bare slabs gain in DFT. Band edges are those of the unstrained bulk crystals in HSE06, plus any spin–orbit shift from r²SCAN in VASP, lined up by the atoms' potentials in each slab's middle, and followed to the interface along any field there.", "check_against_measurements": {"summary": "The barriers were compared with published measurements on 249 pairs, whatever face was measured and with a pair's two barriers related by its measured gap, and were 0.45 eV off for electrons and 0.53 for holes (root mean square), with the largest misses on wide gaps. Their differences between two substrates under one metal beat predicting none, though for electrons only narrowly without the gaps of over 5 eV, but those between two metals on one substrate didn't: they were 0.44 eV off against 0.38, though 70% of those measured at 0.2 eV or more had the right sign. The works were compared with those of 62 pairs, mostly from liquid drops on ceramics or glass and then raised by 28% (the median by which the solid metals' calculated surface energies exceed their liquids' measured surface tensions), and were 0.76 J/m² too high on average, most of all on nitrides, SiC and diamond, and their differences were worse than predicting none (1.04 against 0.54 J/m²). The dipole is unchecked. Where two metals' barriers were calculated to differ by 0.65 eV or more, the measured difference was typically a third of that, so a ranking of metals is the calculation's, and may not hold in real contacts. The 25 electron barriers that were calculated at 0.6 eV or less, with 1.5 eV or more for holes, were 0.5 eV too low on average. About a fifth of the library was added after this comparison: most of its magnets, ordered alloys and semimetals, every crystal of over 24 atoms, and those with Pr, Nd or a noble gas. Eleven electron barriers with those metals, seven of them Cr's, were then 0.77 eV off, or 0.43 without Cr on BN, which was 2.2 eV too low. Three more were stopped unfinished.", "properties": {"electron barrier": {"bar": "missed, with an error in a change of substrate of 0.63 eV, against a bar of 0.40 and 1.31 for predicting no change", "least_change_taken_as_resolved": "0.65 eV"}, "hole barrier": {"bar": "missed, with an error in a change of substrate of 0.80 eV, against a bar of 0.40 and 1.71 for predicting no change", "least_change_taken_as_resolved": "0.8 eV"}}, "failed": {"a barrier's change between two metals on one substrate": "an error of 0.44 eV, against a bar of 0.40 and 0.38 for predicting no change", "work of separation": "an error in a change of 1.04 J/m², against a bar of 0.45 and 0.54 for predicting no change"}}, "known_limit": "Against measurements of liquid metals on crystals with a gap, this method's works of separation did worse than predicting no change. They are those of ideal, clean faces, and can be many times the measured ones, above all on diamond, SiC and nitrides. Our DFT code often warns that a k-mesh, which is shifted off Γ, lacks the crystal's symmetry. For 107 bulk crystals with that warning, the HSE06 gaps were within 0.1 eV of VASP's. Its effect on the slabs is untested.", "warnings": ["Nothing tests how far the two crystals would react in time, or whether this interface could be grown. Other faces, endings or oxygen contents can give very different values."], "caution": "Some of these results are doubtful; see the notes after them.", "substrate": {"formula": "Ba2ZnAs2", "space_group": "Ibam", "lattice_lengths_A": [6.881, 13.437, 6.543], "face": "(010)", "cells_in_the_ending": 1, "outer_planes_before_relaxing": "Ba₂, As₂ at 0.4 Å, Zn₂ at 1.9 Å", "on_the_relaxed_bare_face": "each element's outermost atom lies at a depth of 0.0 Å for Ba, 0.4 Å for As and 1.9 Å for Zn", "hse06_gap_eV": 1.12, "r2scan_rvv10_gap_without_spin_orbit_coupling_eV": 0.87, "spin_orbit_coupling_included": true, "bare_ionisation_energy_eV": 2.94, "bare_electron_affinity_eV": 1.82}, "film": {"formula": "TaSi2", "space_group": "P6_422", "lattice_lengths_A": [4.767, 4.767, 6.553], "face": "(10-10)", "cells_in_the_ending": 1, "outer_planes_before_relaxing": "Ta, Si₂ at 0.7 Å, Si at 1.3 Å, Ta₂ at 2.1 Å", "on_the_relaxed_bare_face": "each element's outermost atom lies at a depth of 0.0 Å for Ta and 0.3 Å for Si", "note": "The lattice lengths are the unstrained crystal's, and the bare levels the strained film's.", "bare_work_function_eV": 3.82}, "fit": "3 cells of TaSi₂(10-10) on 2 of Ba₂ZnAs₂(010), with [0001] along [001], in 90.0 Å² and 161 atoms; the film is strained by −0.1% and −3.8% in the plane and +0.8% along its normal", "values": {"electron_barrier_eV": 0.12, "hole_barrier_eV": 1.0, "work_of_separation_J_per_m2": 1.26, "shortest_distance_across_A": 2.69, "interface_dipole_eV": 1.88}, "standard_errors": {"electron_barrier_eV": 0.2, "hole_barrier_eV": 0.2, "interface_dipole_eV": 0.2}, "definitions": {"electron_barrier_eV": "The substrate's conduction edge less the Fermi level.", "hole_barrier_eV": "The Fermi level less the substrate's valence edge.", "work_of_separation_J_per_m2": "The energy to part the interface into two relaxed slabs, with the film still strained.", "shortest_distance_across_A": "The shortest distance between an atom of the substrate and one of the film.", "interface_dipole_eV": "How far joining raises the film's levels against the substrate's, from where a common vacuum level puts them.", "standard_errors": "Rough allowances for tied endings, a field in a slab, charge in r²SCAN's bands or a semimetal's gap on the k-mesh. They aren't statistical, and leave out the method's own error."}, "search": ["the learned potential PET-MAD, with D3's dispersion, relaxed 32 placings of 2 pairs of endings, and has a work of separation of 1.42 J/m² for this one", "Ba₂ZnAs₂ ends, before relaxing and in one cell of its face, in Ba₂, As₂ at 0.4 Å, Zn₂ at 1.9 Å", "TaSi₂ ends, before relaxing and in one cell of its face, in Ta, Si₂ at 0.7 Å, Si at 1.3 Å, Ta₂ at 2.1 Å", "TaSi₂ is chiral, and the search may have laid it in either hand"], "other_endings": ["in the same DFT with TaSi₂ ending in Si₂, Si at 0.7 Å, Ta₂ at 1.4 Å, Si at 2.2 Å, which ranks 0.16 J/m² behind: electron barrier 0.36 eV, hole barrier 0.76 eV, dipole +2.38 eV and work of separation 1.11 J/m², with a bare work function of 4.56 eV for TaSi₂ and Si–As nearest across (its joined cell's furthest atom, of Si, moved 0.61 Å)"], "bonding": "shortest distance across 2.69 Å (Ta–As, the film's atom first); contacts within 1.17 times their covalent radii and 0.7 Å of both atoms' shortest: Ta–As 4.4 per nm² at 2.69–2.89 Å, Si–Ba 8.9 per nm² at 3.11–3.68 Å, Ta–Ba 4.4 per nm² at 3.31–3.42 Å", "structure": {"cell_A": [[6.543, 0.0, 0.0], [0.0, 13.761, 0.0], [0.0, 0.0, 50.4]], "symbols": "Ba Ba As As Zn Zn As As Ba Ba Ba Ba As As Zn Zn As As Ba Ba Ba Ba As As Zn Zn As As Ba Ba Ba Ba As As Zn Zn As As Ba Ba Ba Ba As As Zn Zn As As Ba Ba Ba Ba As As Zn Zn As As Ba Ba Ba Ba As As Zn Zn As As Ba Ba Ba Ba As As Zn Zn As As Ba Ba Si Si Si Ta Ta Si Si Si Ta Si Si Si Ta Ta Si Si Si Ta Si Si Si Ta Ta Si Si Si Ta Si Si Si Ta Ta Si Si Si Ta Si Si Si Ta Ta Si Si Si Ta Si Si Si Ta Ta Si Si Si Ta Si Si Si Ta Ta Si Si Si Ta Si Si Si Ta Ta Si Si Si Ta Si Si Si Ta Ta Si Si Si Ta", "substrate_atoms": 80, "positions_from_the_learned_potential_A": [[6.54, 5.43, 6.57], [3.27, 1.46, 6.57], [3.27, 4.83, 7.02], [6.54, 2.06, 7.02], [1.64, 3.45, 8.47], [4.91, 3.45, 8.47], [3.27, 2.05, 9.85], [6.54, 4.84, 9.85], [6.54, 1.34, 10.31], [3.27, 5.55, 10.31], [3.27, 2.1, 13.26], [0.0, 4.78, 13.26], [6.54, 1.39, 13.68], [3.27, 5.5, 13.68], [4.91, 6.88, 15.12], [1.64, 6.88, 15.12], [0.0, 5.5, 16.57], [3.27, 1.39, 16.57], [3.27, 4.78, 16.99], [6.54, 2.1, 16.99], [0.0, 5.54, 19.97], [3.27, 1.34, 19.97], [3.27, 4.83, 20.4], [6.54, 2.06, 20.4], [1.64, 3.44, 21.84], [4.91, 3.44, 21.84], [3.27, 2.06, 23.29], [0.0, 4.83, 23.29], [6.54, 1.34, 23.71], [3.27, 5.54, 23.71], [3.27, 2.05, 26.6], [6.48, 4.79, 26.64], [0.05, 1.35, 27.13], [3.22, 5.48, 27.11], [4.93, 13.75, 28.51], [1.66, 13.73, 28.64], [6.28, 5.35, 29.97], [3.36, 1.16, 30.26], [2.88, 4.38, 30.22], [0.07, 2.11, 30.34], [6.54, 12.31, 6.57], [3.27, 8.34, 6.57], [3.27, 11.71, 7.02], [6.54, 8.94, 7.02], [1.64, 10.33, 8.47], [4.91, 10.33, 8.47], [3.27, 8.93, 9.85], [6.54, 11.72, 9.85], [6.54, 8.22, 10.31], [3.27, 12.43, 10.31], [3.27, 8.98, 13.26], [0.0, 11.66, 13.26], [6.54, 8.27, 13.68], [3.27, 12.38, 13.68], [4.91, 13.76, 15.12], [1.64, 13.76, 15.12], [0.0, 12.38, 16.57], [3.27, 8.27, 16.57], [3.27, 11.66, 16.99], [6.54, 8.98, 16.99], [0.0, 12.42, 19.97], [3.27, 8.22, 19.97], [3.27, 11.71, 20.4], [6.54, 8.94, 20.4], [1.64, 10.32, 21.84], [4.91, 10.32, 21.84], [3.27, 8.94, 23.29], [0.0, 11.71, 23.29], [6.54, 8.22, 23.71], [3.27, 12.42, 23.71], [3.34, 8.93, 26.66], [0.02, 11.68, 26.59], [0.07, 8.24, 27.1], [3.25, 12.37, 27.13], [4.92, 6.86, 28.62], [1.62, 6.84, 28.56], [6.5, 12.56, 30.27], [3.59, 8.37, 29.99], [3.26, 11.61, 30.34], [0.45, 9.36, 30.21], [0.36, 12.43, 43.83], [2.98, 10.48, 43.83], [4.93, 13.75, 43.31], [0.6, 10.24, 42.6], [2.73, 12.67, 42.59], [4.93, 11.45, 41.98], [2.75, 10.39, 41.17], [0.58, 12.52, 41.17], [4.93, 9.16, 40.53], [0.56, 10.34, 39.89], [2.77, 12.57, 39.88], [4.94, 11.45, 39.25], [0.59, 12.6, 38.48], [2.74, 10.31, 38.48], [4.92, 9.17, 37.76], [2.74, 12.67, 37.03], [0.56, 10.28, 37.07], [4.91, 11.46, 36.42], [0.56, 12.63, 35.7], [2.69, 10.3, 35.75], [4.93, 13.75, 35.07], [0.46, 10.28, 34.39], [2.76, 12.62, 34.28], [4.88, 11.33, 33.29], [2.58, 10.22, 33.05], [0.55, 12.54, 32.9], [4.53, 8.84, 32.4], [0.36, 3.26, 43.83], [2.98, 1.31, 43.83], [4.93, 4.58, 43.31], [0.6, 1.07, 42.6], [2.73, 3.49, 42.59], [4.93, 2.28, 41.98], [2.75, 1.22, 41.17], [0.58, 3.35, 41.17], [4.93, 13.75, 40.53], [0.56, 1.17, 39.89], [2.77, 3.39, 39.88], [4.94, 2.28, 39.25], [0.59, 3.43, 38.48], [2.74, 1.14, 38.48], [4.93, 13.75, 37.72], [2.77, 3.46, 37.07], [0.59, 1.07, 37.03], [4.97, 2.28, 36.42], [0.64, 3.43, 35.75], [2.77, 1.11, 35.7], [5.04, 4.57, 35.16], [0.56, 1.11, 34.28], [2.87, 3.46, 34.39], [4.99, 2.41, 33.28], [2.78, 1.19, 32.91], [0.76, 3.51, 33.04], [4.94, 13.75, 32.36], [0.36, 7.85, 43.83], [2.98, 5.89, 43.83], [4.93, 9.16, 43.31], [0.6, 5.66, 42.6], [2.73, 8.08, 42.59], [4.93, 6.87, 41.98], [2.75, 5.81, 41.17], [0.58, 7.93, 41.17], [4.93, 4.57, 40.53], [0.56, 5.75, 39.89], [2.77, 7.98, 39.88], [4.94, 6.87, 39.25], [0.59, 8.01, 38.48], [2.74, 5.72, 38.48], [4.95, 4.56, 37.76], [2.74, 8.07, 37.09], [0.59, 5.66, 37.09], [4.94, 6.87, 36.52], [0.51, 8.09, 35.81], [2.82, 5.65, 35.81], [4.83, 9.17, 35.16], [0.68, 5.74, 34.43], [2.65, 7.99, 34.43], [4.94, 6.87, 33.93], [2.99, 5.75, 33.03], [0.34, 7.98, 33.02], [5.34, 4.9, 32.4]], "relaxed_positions_A": [[6.54, 5.43, 6.57], [3.27, 1.46, 6.57], [3.27, 4.83, 7.02], [6.54, 2.06, 7.02], [1.64, 3.45, 8.47], [4.91, 3.45, 8.47], [3.27, 2.05, 9.85], [6.54, 4.84, 9.85], [6.54, 1.34, 10.31], [3.27, 5.55, 10.31], [3.27, 2.1, 13.26], [0.0, 4.78, 13.26], [6.54, 1.39, 13.68], [3.27, 5.5, 13.68], [4.91, 6.88, 15.12], [1.64, 6.88, 15.12], [0.0, 5.5, 16.57], [3.27, 1.39, 16.57], [3.27, 4.78, 16.99], [6.54, 2.1, 16.99], [0.0, 5.54, 19.97], [3.27, 1.34, 19.97], [3.27, 4.83, 20.4], [6.54, 2.06, 20.4], [1.64, 3.44, 21.84], [4.91, 3.44, 21.84], [3.27, 2.06, 23.29], [0.0, 4.83, 23.29], [6.54, 1.34, 23.71], [3.27, 5.54, 23.71], [3.28, 2.06, 26.66], [6.52, 4.78, 26.65], [0.05, 1.35, 27.11], [3.23, 5.48, 27.05], [4.92, 13.75, 28.54], [1.65, 13.75, 28.67], [6.34, 5.43, 29.92], [3.38, 1.2, 30.26], [2.94, 4.51, 30.24], [0.06, 2.17, 30.33], [6.54, 12.31, 6.57], [3.27, 8.34, 6.57], [3.27, 11.71, 7.02], [6.54, 8.94, 7.02], [1.64, 10.33, 8.47], [4.91, 10.33, 8.47], [3.27, 8.93, 9.85], [6.54, 11.72, 9.85], [6.54, 8.22, 10.31], [3.27, 12.43, 10.31], [3.27, 8.98, 13.26], [0.0, 11.66, 13.26], [6.54, 8.27, 13.68], [3.27, 12.38, 13.68], [4.91, 13.76, 15.12], [1.64, 13.76, 15.12], [0.0, 12.38, 16.57], [3.27, 8.27, 16.57], [3.27, 11.66, 16.99], [6.54, 8.98, 16.99], [0.0, 12.42, 19.97], [3.27, 8.22, 19.97], [3.27, 11.71, 20.4], [6.54, 8.94, 20.4], [1.64, 10.32, 21.84], [4.91, 10.32, 21.84], [3.27, 8.94, 23.29], [0.0, 11.71, 23.29], [6.54, 8.22, 23.71], [3.27, 12.42, 23.71], [3.32, 8.96, 26.66], [0.02, 11.68, 26.66], [0.07, 8.26, 27.05], [3.25, 12.39, 27.11], [4.92, 6.87, 28.53], [1.65, 6.87, 28.53], [6.47, 12.54, 30.25], [3.51, 8.3, 29.92], [3.25, 11.57, 30.34], [0.37, 9.23, 30.24], [0.36, 12.43, 43.92], [2.97, 10.48, 43.92], [4.93, 13.75, 43.41], [0.6, 10.24, 42.69], [2.72, 12.67, 42.69], [4.93, 11.45, 42.07], [2.75, 10.39, 41.26], [0.57, 12.52, 41.26], [4.93, 9.16, 40.62], [0.56, 10.34, 39.98], [2.76, 12.57, 39.98], [4.93, 11.45, 39.34], [0.59, 12.6, 38.57], [2.73, 10.31, 38.58], [4.92, 9.18, 37.84], [2.72, 12.67, 37.08], [0.56, 10.29, 37.14], [4.9, 11.46, 36.49], [0.55, 12.62, 35.74], [2.69, 10.29, 35.8], [4.93, 13.75, 35.12], [0.45, 10.26, 34.41], [2.76, 12.61, 34.3], [4.85, 11.27, 33.25], [2.55, 10.19, 33.04], [0.56, 12.55, 32.96], [4.47, 8.74, 32.41], [0.36, 3.26, 43.92], [2.97, 1.31, 43.92], [4.93, 4.57, 43.41], [0.6, 1.07, 42.69], [2.72, 3.49, 42.69], [4.93, 2.28, 42.07], [2.75, 1.22, 41.26], [0.57, 3.34, 41.26], [4.93, 13.75, 40.62], [0.56, 1.17, 39.98], [2.76, 3.39, 39.98], [4.93, 2.28, 39.34], [0.59, 3.43, 38.57], [2.73, 1.13, 38.58], [4.93, 13.75, 37.79], [2.76, 3.44, 37.14], [0.6, 1.07, 37.08], [4.97, 2.28, 36.49], [0.63, 3.44, 35.8], [2.77, 1.11, 35.74], [5.03, 4.56, 35.21], [0.56, 1.12, 34.3], [2.87, 3.48, 34.41], [5.01, 2.46, 33.25], [2.77, 1.18, 32.95], [0.77, 3.54, 33.04], [4.93, 13.75, 32.37], [0.36, 7.85, 43.92], [2.97, 5.89, 43.92], [4.93, 9.16, 43.41], [0.6, 5.66, 42.69], [2.72, 8.08, 42.69], [4.93, 6.87, 42.07], [2.75, 5.8, 41.26], [0.57, 7.93, 41.26], [4.93, 4.57, 40.62], [0.56, 5.75, 39.98], [2.76, 7.98, 39.98], [4.93, 6.87, 39.34], [0.59, 8.01, 38.57], [2.73, 5.72, 38.58], [4.94, 4.55, 37.84], [2.73, 8.08, 37.15], [0.59, 5.66, 37.15], [4.93, 6.87, 36.61], [0.5, 8.09, 35.87], [2.82, 5.64, 35.87], [4.84, 9.17, 35.21], [0.68, 5.74, 34.48], [2.64, 7.99, 34.49], [4.93, 6.87, 34.05], [3.04, 5.82, 33.06], [0.28, 7.92, 33.06], [5.4, 5.0, 32.41]], "largest_force_eV_per_A": 0.056}, "notes_on_the_results": {"warnings": ["The Fermi level has reached r²SCAN's own conduction band, whose carriers hold it back, so the barriers are less sure. The edges are read just behind the relaxed atoms."]}, "run_times": ["structure search with the learned potential PET-MAD and D3 (161 atoms): 312 s on 16 vCPUs (AMD EPYC).", "r²SCAN+rVV10 potentials and edges of a bulk crystal in our DFT code (10 atoms): 11 s on 16 vCPUs (AMD EPYC).", "HSE06 band edges of a bulk crystal in our DFT code (10 atoms): 13 s on 16 vCPUs (AMD EPYC).", "r²SCAN+rVV10 relaxation of a slab in our DFT code, 5 runs (80 to 161 atoms): 136 to 982 s each on 16 vCPUs (AMD EPYC).", "r²SCAN+rVV10 single point of a slab in our DFT code, 5 runs (80 to 161 atoms): 60 to 441 s each on 16 vCPUs (AMD EPYC, Intel Xeon)."]}